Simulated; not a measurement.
{"series": "Local modes of Ge_Al–H_i(0) across hosts", "what_changes": "the host", "about": "These values are gathered from the members' own records, and the series may have further members that aren't given here. A pair of members is compared in the methods that have both. The methods disagree on it if two put it in opposite orders, each by more than any stated margin, and it's otherwise too close to tell if one is within that margin. Signs are counted likewise. A percentage is null where the mean size is within the margin. Agreement between methods doesn't show that they're right.", "quantities": [{"quantity": "the harmonic wavenumber of the highest local vibrational mode of the defect's light atoms and their neighbours, in cm⁻¹", "methods_and_checks": ["Plane-wave PAW DFT in VASP, by finite displacements, in cells of 64 to 224 sites. Each method relaxes the defect itself, on one fixed lattice. A mode counts as local only outside the host's phonon bands, so a defect with none may still vibrate faster than one whose mode lies in a gap between them. Another method's value is for the mode that is highest in r²SCAN, though it may not be that method's own highest. It's r²SCAN's value times their ratio, which may be from a smaller cell or fewer k-points. A small v is a vacancy. For modes of H, r²SCAN passed a check against 43 measured lines, mostly stretches, in Si, Ge, III–V and II–VI compounds and oxides. Taking the anharmonic fundamental where one is given, it was 3.3% off on average and 12% at worst, and its changes between defects in one host were 15% off, with the right sign in all 61 that were over 3%. Ten of those stretches have only a harmonic value, which was 5% too high on average. With the same anharmonic shifts, HSE06 was about 4% off (mostly too high), PBEsol 6% (mostly too low) and RPBE 3%."], "members": [{"member": "wurtzite AlN", "note": "In r²SCAN it lies 93% above the host's phonon bands. The light atom with the largest share is H (97%), which is nearest to Ge at 1.71 Å and Al at 1.80 Å.", "r²SCAN": 1732.0, "HSE06": 1708.0, "PBEsol": 1665.0, "RPBE": 1679.0}, {"member": "α-Al₂O₃", "note": "In r²SCAN it lies 168% above the host's phonon bands. The light atom with the largest share is H (99%), which is nearest to Ge at 1.48 Å.", "r²SCAN": 2354.0, "HSE06": 2371.0, "PBEsol": 2239.0, "RPBE": 2283.0}], "agreement": {"margin": 10.0, "all methods": {"on_each_member's_sign": {"agree": 2, "disagree": 0}, "on_each_pair's_order": {"agree": 1, "disagree": 0}}, "HSE06 against r²SCAN": {"on_each_member's_sign": {"agree": 2, "disagree": 0}, "on_each_pair's_order": {"agree": 1, "disagree": 0}, "mean_difference": -3.5, "mean_absolute_difference_as_percent_of_the_mean_size": 1.0, "mean_absolute_difference_in_changes_between_members_as_percent_of_their_mean_size": 6.6}, "PBEsol against r²SCAN": {"on_each_member's_sign": {"agree": 2, "disagree": 0}, "on_each_pair's_order": {"agree": 1, "disagree": 0}, "mean_difference": -91.0, "mean_absolute_difference_as_percent_of_the_mean_size": 4.5, "mean_absolute_difference_in_changes_between_members_as_percent_of_their_mean_size": 7.7}, "RPBE against r²SCAN": {"on_each_member's_sign": {"agree": 2, "disagree": 0}, "on_each_pair's_order": {"agree": 1, "disagree": 0}, "mean_difference": -62.0, "mean_absolute_difference_as_percent_of_the_mean_size": 3.0, "mean_absolute_difference_in_changes_between_members_as_percent_of_their_mean_size": 2.9}}}]}